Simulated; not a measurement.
{"property": "local vibrational modes of a defect", "host": "α-Al₂O₃", "formula": "Al2O3", "defect": "N on a site of O paired with Si on a site of Al", "symbol": "N_O–Si_Al", "charge": "-2", "space_group_of_the_host": "R-3c", "series": ["Local modes of N on a site of O paired with another defect, in α-Al₂O₃", "Local modes of N_O–Si_Al in α-Al₂O₃, by charge", "Local modes of N_O–Si_Al(-2) across hosts"], "method": "Every value is calculated by DFT, and not measured, in the plane-wave PAW program VASP 6.6.1, and is in the meta-GGA r²SCAN unless it's under another method's name. The cell has 80 sites, on the lattice of r²SCAN in our DFT code, with one mean-value k-point, a cutoff of 500 eV and the PAW files Al, N_GW_new, O_GW_new and Si. Its charge has a uniform background, and its forces no correction for that. Each run began with a rough one in PBEsol, from neutral atoms, whose mismatch in charge can set off a BRMIX warning there. The form and spin that it starts from were the lowest at this charge in HSE06, in a search of many sites, shapes and spins in our DFT code, on an earlier build, in which this charge is stable for some Fermi levels. That leaves out states whose carrier spreads into the host's bands. Such a search misses a lower form in about 4% of cases. r²SCAN relaxed that start, and moved each light atom (Si#2 and N#1) by ±0.02 Å along three axes. The other force constants began as the perfect supercell's in r²SCAN, with guessed springs for new bonds. Those that a local mode needs were then calculated, by further moves along it, until at least 95% of it lay along calculated moves. That analysis is by our own code. To compare methods, the screened hybrid HSE06 and the GGAs PBEsol and RPBE were each set to relax the defect in that cell, and to move it there along the highest of those modes, up to three (only the highest of a degenerate set), allowing for a small change in their shape. All keep that one lattice. Each method's own would change its values. There is no dispersion term, spin–orbit coupling, temperature or zero-point expansion of the lattice.", "lab_check": "For modes of heavier atoms, r²SCAN passed a check against 45 measured lines in semiconductors, with none in an oxide. It found no mode for one. Its harmonic values of the rest were 2.0% off on average and 9% at worst, and its changes between defects in one host were 8% off, with the right sign in 269 of the 270 that were over 3%. HSE06 was about 2% off, and PBEsol and RPBE 3 to 4% too low. Over both H and heavier atoms, 45 isotope shifts were 4.6% off. Most of the measured lines were read in abstracts, reviews and tables, and no mode in a gap of the host's bands was among them.", "known_error": "In 95 defects in oxides, nitrides and other crystals with wide gaps, a cell of about twice this size changed local modes by 0.5% on average and 2.6% at most, but for one that relaxed otherwise. A 2×2×2 k-mesh changed those of about 120 defects by 0.2% on average and 3% at most. Harder PAW files at 950 eV changed 115 defects' modes by 0.5% on average and 7% at most. Moving every atom changed three defects' by at most 0.2%. A mode near a band's edge can count as local in one cell and not in another, and one can be missed if it's weakly localised, above all in a gap, or if it lies mostly on a displaced neighbour. Under 1,000 cm⁻¹ HSE06's values, which come from its forces, are now and then rough. ", "definitions": "A local mode here lies outside the perfect crystal's phonon bands (over 1% above their top, or in a gap and 2.5% clear of them), and has at least 30% of its kinetic energy on the light atoms and their neighbours. The defect's other atoms may have modes of their own, which are given apart, and only where they were calculated and lie over 2% above the bands. The point group is that of the atoms within about 3 Å of the defect, to 0.05 Å. Modes that it makes degenerate are given as one, at their mean, since the cell's shape and its k-points can split them, and can lower the point group too. Wavenumbers are harmonic unless they're called anharmonic, and are for each element's commonest isotope. Whether a mode shows in infrared absorption or Raman scattering isn't calculated. A light atom's force constants and own wavenumbers are with every other atom held, along its three principal axes, and aren't lines of a spectrum. Its quartiles are those of the wavenumbers among which its kinetic energy along that axis is shared once all atoms move. Inside the host's bands these are rough, since they rest mostly on the perfect crystal's force constants, and are no sharp lines. A small v is a vacancy.", "structure_in_r²SCAN": {"shape": "One N lies on a 4-fold site of O, with 1 Si at 1.69 Å and 3 Al at 1.88 to 1.96 Å. One Si lies between the sites, with 1 N at 1.69 Å and 2 O at 1.75 Å. A 6-fold site of Al is empty, 1.87 Å from the N and 1.34 Å from the Si. Those two atoms are 1.69 Å apart.", "point_group": "C1", "atoms_Å": {"N#1": "0.000 0.000 0.000", "Si#2": "0.722 -1.449 0.477", "O#3": "-0.161 -2.883 -0.009", "O#4": "2.405 -1.576 -0.001", "Al#5": "-1.678 -0.100 0.837", "Al#6": "0.750 1.121 -1.349", "Al#7": "0.716 1.289 1.296"}, "largest_force_left_eV/Å": 0.008}, "electrons_in_r²SCAN": {"net_spin_μB": 0, "least_gap_within_one_spin_at_the_k_point_eV": 3.74, "energies_of_other_net_spins_above_it_unrelaxed_eV": {"2 μB": 3.89}}, "top_of_the_host's_phonon_bands_in_r²SCAN": "877 cm⁻¹, from the force constants of a perfect cell of 190 sites. Those lack the long-range field of the longest longitudinal optical waves, which may lie higher, or in a gap. Without that field a gap among the optical bands can also close, and a mode in it then isn't listed.", "local_modes": [{"r²SCAN_wavenumber_cm⁻¹": 997, "degeneracy": 1, "lies": "14% above the host's phonon bands", "motion": "It's shared by N#1 and Si#2.", "shares_of_its_kinetic_energy": {"N#1": 0.66, "Si#2": 0.22}, "moves_for_a_longest_of_1": {"N#1": "-0.26 0.88 -0.39", "Si#2": "0.16 -0.34 0.16", "Al#5": "-0.02 -0.04 0.03", "Al#7": "0.02 -0.02 0.04"}, "changes_of_bonds_with_those_moves": {"N#1–Si#2": 1.39, "Si#2–O#3": -0.15, "Si#2–O#4": -0.12, "N#1–Al#6": -0.73, "N#1–Al#7": -0.21}, "direction_of_N#1's_move": "67° from the c axis", "isotopes_in_r²SCAN": [{"change": "³⁰Si in place of ²⁸Si at Si#2", "wavenumber_cm⁻¹": 990, "shift_cm⁻¹": -7.3}, {"change": "¹⁵N in place of ¹⁴N at N#1", "wavenumber_cm⁻¹": 975, "shift_cm⁻¹": -21.8}], "by_method_cm⁻¹": {"r²SCAN": 997, "HSE06": 1001, "PBEsol": 974, "RPBE": 985}, "methods'_range_as_%_of_their_mean": 2.7}], "light_atoms_in_r²SCAN": [{"atom": "Si#2", "neighbours_Å": {"N#1": 1.688, "O#3": 1.753, "O#4": 1.754}, "principal_axes": [{"axis": "-0.42 0.86 -0.29", "force_constant_eV/Å²": 41.1, "own_wavenumber_cm⁻¹": 632, "quartiles_cm⁻¹": [350, 500, 760]}, {"axis": "0.90 0.43 -0.02", "force_constant_eV/Å²": 28.1, "own_wavenumber_cm⁻¹": 523, "quartiles_cm⁻¹": [320, 440, 650]}, {"axis": "-0.11 0.27 0.96", "force_constant_eV/Å²": 25.0, "own_wavenumber_cm⁻¹": 493, "quartiles_cm⁻¹": [290, 390, 630]}]}, {"atom": "N#1", "neighbours_Å": {"Si#2": 1.688, "Al#5": 1.877, "Al#6": 1.907, "Al#7": 1.963}, "principal_axes": [{"axis": "0.21 -0.90 0.38", "force_constant_eV/Å²": 38.7, "own_wavenumber_cm⁻¹": 867, "quartiles_cm⁻¹": [620, 1000, 1000]}, {"axis": "0.86 -0.01 -0.51", "force_constant_eV/Å²": 27.5, "own_wavenumber_cm⁻¹": 730, "quartiles_cm⁻¹": [640, 790, 820]}, {"axis": "0.46 0.44 0.77", "force_constant_eV/Å²": 16.5, "own_wavenumber_cm⁻¹": 567, "quartiles_cm⁻¹": [480, 530, 650]}]}], "bonds_by_method_Å": {"N#1–Si#2": {"r²SCAN": 1.688, "HSE06": 1.689, "PBEsol": 1.697, "RPBE": 1.695}}, "host_crystal": {"primitive_cell_Å": ["-4.7596 0.0000 0.0000", "2.3798 -4.1219 0.0000", "-2.3798 1.3740 4.3321"], "supercell_matrices": {"80 sites": [[-2, -2, 0], [-2, 0, 0], [0, 0, -2]]}}, "run_times": ["r²SCAN relaxation, force constants and local modes, in VASP, in the small cell (80 atoms): 1,564 s on 16 vCPUs (AMD EPYC).", "HSE06 relaxation and displacements, in VASP, in the small cell (80 atoms): 1,132 s on 16 vCPUs (AMD EPYC).", "PBEsol relaxation and displacements, in VASP, in the small cell (80 atoms): 173 s on 16 vCPUs (AMD EPYC).", "RPBE relaxation and displacements, in VASP, in the small cell (80 atoms): 184 s on 16 vCPUs (AMD EPYC).", "r²SCAN single point at another spin, in VASP, in the small cell (80 atoms): 120 s on 16 vCPUs (Intel Xeon)."]}